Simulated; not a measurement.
{"property": "cleavage with guests", "host": "Au", "host_structure": "fcc", "plane": "(1 1 1)", "guest": "Ni on Au sites", "coverage": "3.39 per nm², which is 1 in 4 of the plane's own cells", "series": ["The cleavage of fcc Au on (1 1 1), with guests on Au sites, 1 in 4 cells", "The cleavage of fcc Au on (1 1 1), with Ni on Au sites"], "definition": "The guests lie in an ordered sheet at the cut. The work of separation is the energy to part the crystal at a cut, per unit area, and so is the sum of the two new faces' energies. The rigid one moves the two sides apart with no atom relaxed, and the traction is its slope with the opening. The relaxed work's change for each guest is the guest's energy on the new face less that in the crystal, which is the segregation energy in Rice and Wang's theory of embrittlement. A negative one weakens the crystal. The number of guests is fixed, as in a fast fracture, and every cell is neutral. The relaxed work takes them from their lowest form in the crystal to their lowest on a face, and the rigid one parts the crystal as it has relaxed around them. The rigid values are those of one cut. The cut one layer further along, or one that leaves the guests on the other half, can be weaker. Other defects of the same atoms in the crystal, such as an interstitial guest beside a vacancy, weren't searched, and may be lower. The z axis is the plane's normal, so a slab's upper face is (1 1 1).", "method": "r²SCAN in VASP 6.6.1 (a patched build), on 28 sites that are 16.7 Å thick, in a cell of 5.83 × 5.83 Å at 60°, with about 12.5 Å of vacuum once they're apart. The learned potential PET-MAD ranked the plane's cuts, of which r²SCAN's lowest was taken, and searched the clean faces for a reconstruction in this cell. It then relaxed the guest from the faces' outermost Au sites, and from each sort of Au site in the crystal, in 22 relaxations. r²SCAN relaxed the lowest forms, and every value and structure here is DFT's. In the crystal the plane's lattice and the cell's lean were held, and its height relaxed on the coarser mesh, so the traction at no opening isn't quite zero. Moments were tried with the guest in the crystal and on a face. Proposed forms in which a layer peels off, or a whole dense plane of a clean face slides onto other sites, were left out, since in a metastable crystal they begin another phase. The slab's middle, with 4 of its atoms, was held as in the crystal. The rest was relaxed on 27 k-points, and the energy is on 81 k-points, with Methfessel–Paxton smearing of 0.3 eV and, where its faces differ, a dipole correction. A relaxation had that only if the slab has a gap and its two vacuum levels differ by over 1 eV. The closed cell has the same points in the plane, and its cut was opened by lengthening its third vector, with fewer points along that as it opens, which can move the curve's tail by up to 3% of the work. All values are from plane waves to 600 eV and the PAW datasets Au_sv_GW and Ni_sv_GW. Stresses were corrected for the basis's Pulay stress. The clean cells were run without spin. PBEsol, RPBE and r²SCAN+rVV10 repeated the key energies, and the traction at r²SCAN's peak, as single points on its structures, strained to their own lattices, but for r²SCAN+rVV10, which is on r²SCAN's. The other functionals had the starting moments of r²SCAN's magnetic states, and tried no others. Bader's charges are from critic2. Neighbours are listed out to 3.56 Å, or to 1.22 times the nearest one's distance if that is more, and gaps are those on the k-mesh. There is no spin–orbit coupling, zero-point motion or temperature.", "known_errors": "On the cases calculated so far, the main method missed its check against published measurements, most of them taken from abstracts or at second hand: against solutes' measured enthalpies of segregation to elements' surfaces, the sign was right in 63 of 69. The size was off by 85% (0.33 eV) at the median of 30, and typically 1.7 times the measured one, and the order was right in 87% of the pairs whose measurements differ by over 30%. In a few tests, a finer k-mesh, a thicker slab or single points in a second code, our DFT code, moved a guest's change in the relaxed work by about 0.01 eV, or under 1% of its cell's work. A harder search of 9 random cases moved none by over 0.01 eV. Those forms are included, but a face, or a guest on a site, may have a lower one too. The changes in the rigid work and the traction depend far more on the guest's form, and on how it lies to the cut: with N in AlN, two equally low forms give the first as 0.0 and −1.0 eV. ", "doubts": ["Some of these results are doubtful; see the notes after them."], "change_in_the_relaxed_work_eV_per_guest": {"r2SCAN": 0.41, "PBEsol": 0.49, "RPBE": 0.46, "r2SCAN+rVV10": 0.41}, "agreement_on_that_change": "The methods agree on the sign. They span 0.08 eV, or 18% of their mean size.", "change_in_the_relaxed_work_percent": {"r2SCAN": 12.5, "PBEsol": 13.6, "RPBE": 22.5, "r2SCAN+rVV10": 9.1}, "change_in_the_rigid_work_eV_per_guest": {"RPBE": 0.58}, "change_in_the_peak_traction_percent": {"r2SCAN": 22.8, "PBEsol": 21.3, "RPBE": 27.3, "r2SCAN+rVV10": 18.4}, "agreement_on_the_traction's_change": "The methods agree on the sign. They span 8.9 percentage points, or 40% of their mean size.", "relaxed_work_of_separation_J_per_m2": {"with_guests": {"r2SCAN": 2.01, "PBEsol": 2.28, "RPBE": 1.317, "r2SCAN+rVV10": 2.65}, "clean": {"r2SCAN": 1.788, "PBEsol": 2.0, "RPBE": 1.076, "r2SCAN+rVV10": 2.43}}, "peak_traction_GPa": {"with_guests": {"r2SCAN": 15.9, "PBEsol": 18.7, "RPBE": 12.4, "r2SCAN+rVV10": 18.0}, "clean": {"r2SCAN": 12.9, "PBEsol": 15.5, "RPBE": 9.77, "r2SCAN+rVV10": 15.2}}, "cut": {"bonds_broken_in_the_cell": "12 Au–Au of 2.92 Å", "outermost_atoms": "4 Au on both faces", "gap_between_its_atomic_planes_ang": 2.38}, "perfect_crystal_r2SCAN": {"space_group": "Fm-3m (225)", "conventional_cell_to_which_the_indices_refer": {"a_ang": 4.125}, "atoms": [{"element": "Au", "neighbours_ang": "12 Au at 2.917", "bader_charge_e": 0.0}]}, "guest_in_the_crystal_r2SCAN": {"distance_from_the_cut's_middle_ang": 1.13, "neighbours_ang": "6 Au at 2.803, 6 Au at 2.917", "bader_charge_e": 0.36, "expansion_along_the_normal_ang": -0.18, "starts_on_the_coarser_mesh": [{"start": "one of the search's", "ended": "as the one given"}], "structure": {"cell_ang": [[5.834, 0.0, 0.0], [2.917, 5.052, 0.0], [-2.917, -1.684, 16.489]], "atoms_ang": ["Au 1.458 0.842 1.181", "Au 2.923 1.688 3.504", "Au 4.375 2.526 5.884", "Au 5.837 3.370 8.261", "Au 7.292 4.210 10.673", "Au 8.779 5.068 13.047", "Au 2.945 3.352 1.087", "Au 4.375 4.203 3.504", "Au 5.837 5.050 5.873", "Au 7.292 5.890 8.261", "Au 8.757 6.732 10.630", "Au 10.209 7.545 13.047", "Au 11.667 8.420 15.312", "Au 4.375 0.875 1.087", "Au 5.827 1.688 3.504", "Au 7.292 2.530 5.873", "Au 8.747 3.370 8.261", "Au 10.209 4.217 10.630", "Au 11.639 5.068 13.047", "Au 13.126 5.894 15.312", "Au 5.805 3.352 1.087", "Au 7.292 4.210 3.461", "Au 8.747 5.050 5.873", "Au 10.209 5.894 8.249", "Au 11.661 6.732 10.630", "Au 13.126 7.578 12.953", "Au 14.584 8.420 15.312", "Ni 10.209 5.894 15.312"]}}, "guest_on_a_face_r2SCAN": {"face": "upper", "height_over_the_host's_outermost_atom_ang": -0.22, "neighbours_ang": "3 Au at 2.710, 6 Au at 2.925", "bader_charge_e": 0.45, "moment_muB": 0.99, "work_function_eV": {"upper_face": 4.98, "lower_face": 5.15}, "moment_muB_per_cell": 1.01, "starts_on_the_coarser_mesh": [{"start": "one of the search's", "energy_eV": 0.07, "face": "upper", "height_over_the_host's_outermost_atom_ang": -0.29, "neighbours_ang": "3 Au at 2.647, 6 Au at 2.931"}, {"start": "a trial of moments", "ended": "as the one given"}], "structure": {"cell_ang": [[5.834, 0.0, 0.0], [2.917, 5.052, 0.0], [0.0, 0.0, 26.8]], "atoms_ang": ["Au 1.457 0.842 6.265", "Au 2.915 1.684 8.665", "Au 4.374 2.526 11.023", "Au 5.832 3.368 13.395", "Au 7.291 4.210 15.784", "Au 8.762 5.059 18.142", "Au 2.917 3.367 6.266", "Au 4.374 4.210 8.665", "Au 5.832 5.052 11.026", "Au 7.291 5.894 13.395", "Au 8.750 6.736 15.761", "Au 10.207 7.563 18.142", "Au 11.672 8.417 20.492", "Au 4.374 0.844 6.266", "Au 5.833 1.684 8.665", "Au 7.291 2.526 11.026", "Au 8.749 3.368 13.395", "Au 10.207 4.211 15.761", "Au 11.653 5.059 18.142", "Au 13.124 5.901 20.492", "Au 5.830 3.367 6.266", "Au 7.291 4.210 8.665", "Au 8.749 5.052 11.026", "Au 10.207 5.894 13.395", "Au 11.665 6.736 15.761", "Au 13.124 7.578 18.104", "Au 14.577 8.417 20.492", "Ni 10.207 5.894 20.277"]}}, "clean_slab_r2SCAN": {"work_function_eV": 5.15, "largest_move_from_the_crystal's_sites_ang": 0.03}, "rigid_opening_with_guests_r2SCAN": {"columns": ["opening_ang", "energy_J_per_m2", "traction_GPa"], "rows": ["0 | 0.0 | 0.5", "0.25 | 0.211 | 13.8", "0.45 | 0.513 | 15.9", "0.65 | 0.822 | 14.9", "0.9 | 1.159 | 12.1", "1.4 | 1.625 | 6.96", "2.2 | 1.973 | 2.55", "apart | 2.14 | –"]}, "rigid_opening_clean_r2SCAN": {"columns": ["opening_ang", "energy_J_per_m2", "traction_GPa"], "rows": ["0 | 0.0 | 0.48", "0.25 | 0.179 | 11.4", "0.45 | 0.428 | 12.9", "0.65 | 0.68 | 12.1", "0.9 | 0.954 | 10.0", "1.4 | 1.346 | 6.0", "2.2 | 1.649 | 2.31", "apart | 1.796 | –"]}, "notes_on_the_results": {"doubts": ["From either of two starts, a single point for PBEsol's value kept under half the moments of the state that it repeats, so it may be another magnetic state's.", "From either of two starts, a single point for RPBE's value kept under half the moments of the state that it repeats, so it may be another magnetic state's."]}, "run_times": ["r²SCAN relaxation of the crystal, in VASP (1 atoms): 191 s on 16 vCPUs (Intel Xeon).", "a search of cuts and their faces on the learned potential PET-MAD (7 atoms): 45 s on 16 vCPUs (Intel Xeon).", "r²SCAN relaxation of a slab, in VASP (7 atoms): 175 s on 16 vCPUs (AMD EPYC).", "r²SCAN relaxation of a slab, from a shake, in VASP (7 atoms): 992 s on 16 vCPUs (AMD EPYC).", "a search of faces in a wider cell on the learned potential PET-MAD (28 atoms): 192 s on 16 vCPUs (AMD EPYC).", "r²SCAN relaxation of a slab, in VASP, 3 runs (28 atoms): 1,002 to 16,747 s each on 32 vCPUs (AMD EPYC, Intel Xeon).", "r²SCAN relaxation of a slab, from a shake, in VASP (28 atoms): 2,520 s on 32 vCPUs (Intel Xeon).", "a search of a guest's sites on the learned potential PET-MAD (28 atoms): 79 s on 16 vCPUs (AMD EPYC).", "r²SCAN single point of the closed cell, in VASP, 3 runs (28 atoms): 578 to 9,345 s each on 32 vCPUs (AMD EPYC).", "r²SCAN single point of a slab, in VASP, 5 runs (28 atoms): 891 to 22,154 s each on 32 vCPUs (AMD EPYC, Intel Xeon).", "r²SCAN single point of a partly opened cut, in VASP, 12 runs (28 atoms): 929 to 11,140 s each on 32 vCPUs (AMD EPYC, Intel Xeon).", "PBEsol relaxation of the crystal, in VASP (1 atoms): 60 s on 16 vCPUs (AMD EPYC).", "PBEsol single point of the closed cell, in VASP, 2 runs (28 atoms): 688 to 914 s each on 32 vCPUs (AMD EPYC).", "PBEsol single point of a slab, in VASP, 5 runs (28 atoms): 378 to 10,945 s each on 32 vCPUs (AMD EPYC, Intel Xeon).", "PBEsol single point of a partly opened cut, in VASP, 2 runs (28 atoms): 486 to 782 s each on 32 vCPUs (AMD EPYC).", "RPBE relaxation of the crystal, in VASP (1 atoms): 42 s on 16 vCPUs (Intel Xeon).", "RPBE single point of the closed cell, in VASP, 2 runs (28 atoms): 582 to 855 s each on 32 vCPUs (AMD EPYC, Intel Xeon).", "RPBE single point of a slab, in VASP, 5 runs (28 atoms): 604 to 9,606 s each on 32 vCPUs (AMD EPYC, Intel Xeon).", "RPBE single point of a partly opened cut, in VASP, 2 runs (28 atoms): 865 to 981 s each on 32 vCPUs (AMD EPYC, Intel Xeon).", "r²SCAN+rVV10 single point of the closed cell, in VASP, 2 runs (28 atoms): 997 to 3,683 s each on 32 vCPUs (AMD EPYC).", "r²SCAN+rVV10 single point of a slab, in VASP, 4 runs (28 atoms): 992 to 22,441 s each on 32 vCPUs (AMD EPYC, Intel Xeon).", "r²SCAN+rVV10 single point of a partly opened cut, in VASP, 2 runs (28 atoms): 1,128 to 2,671 s each on 32 vCPUs (AMD EPYC, Intel Xeon).", "r²SCAN relaxation of the crystal with its guest, in VASP (28 atoms): 3,100 s on 32 vCPUs (AMD EPYC).", "r²SCAN trial of moments, in VASP (28 atoms): 5,278 s on 32 vCPUs (AMD EPYC)."]}